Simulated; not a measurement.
{"formula": "Ca3In2(SeO3)6", "space_group": "R-3c", "property": "Bader charges", "method": {"name": "r²SCAN, with Bader's analysis of the density", "program": "our DFT code", "known_error": "In our tests on over 100 crystals, our DFT code's and VASP's mean charges of an element differed by 0.01 e in the median, and by about 0.3 e at most, in perchlorates, where our DFT code's match a calculation with all the electrons."}, "notes": ["A Bader charge is not an oxidation state: in a salt it's usually smaller, and in an alloy it also counts how the atoms share the space.", "Our own script averages the atoms' charges, and gives any maximum of the density on a bond between two like atoms of a non-metal or metalloid to those atoms.", "The remaining notes are on the crystal's structure and ground state.", "The gap in r²SCAN is typically 20 to 30% too narrow, by our tests."], "values": {"mean_charges_e": {"Ca": 1.68, "In": 2.03, "Se": 2.05, "O": -1.19}, "mean_basin_volumes_Å3": {"Ca": 12.2, "In": 11.4, "Se": 16.3, "O": 15.2}}, "structure": {"cell": {"a": 8.615, "c": 40.821}, "sites": [["Ca", "18e", 0.4118, 0, 0.25], ["In", "6a", 0, 0, 0.25], ["In", "6b", 0, 0, 0], ["Se", "36f", 0.016, 0.3031, 0.8019], ["O", "36f", 0.0664, 0.2351, 0.3931], ["O", "36f", 0.0747, 0.2233, 0.0324], ["O", "36f", 0.1018, 0.2302, 0.2175]], "relaxed_in": "r²SCAN", "starting_structure": "a guess, made by putting other elements into another crystal's structure, and relaxing or resizing it with learned potentials"}, "ground_state": {"method": "r²SCAN", "program": "our DFT code", "energy_above_hull_meV_per_atom": 0, "magnetic_order": "none"}, "run_times": {"this_property": ["Our DFT code, r²SCAN single point with Bader charges (58 atoms, 49 k-points): 27 s on 16 vCPUs (AMD EPYC)."]}}